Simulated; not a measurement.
{"material": "R-3c AlF₃(01-12) on Fm-3m ZrO₂(110)", "family": "junctions of semiconductors and insulators", "design": {"substrate": "ZrO2 Fm-3m", "film": "AlF3", "fit": 1}, "method": "One abrupt interface between two stoichiometric slabs in vacuum, at 0 K, with the film strained to the substrate. Indices are on the axes of each space group's standard setting. Each crystal was relaxed beforehand in r²SCAN+rVV10 in VASP. The learned potential PET-MAD ranked its faces and endings, and with D3 chose the arrangement, and but for magnetic metals and some other magnets set the film's thinning and inner displacements and each slab's far face, which DFT holds as they are. r²SCAN+rVV10 in our DFT code (PAW, 480 eV, dipole correction) relaxed up to 6 Å on each side of the interface, and the same atoms of each slab alone, for up to three pairs of endings. The values are those of the pair with the highest work of separation less the cost of its two cuts, which is the potential's less what the bare slabs gain in DFT. Band edges are those of the unstrained bulk crystals in HSE06, plus any spin–orbit shift from r²SCAN in VASP, lined up by the atoms' potentials in each slab's middle, and followed to the interface along any field there.", "check_against_measurements": {"summary": "The valence offsets were compared with published measurements on 103 pairs, whatever face was measured, and the conduction offsets on 40, many of them derived from measured gaps. They were 0.91 and 0.93 eV off (root mean square). Half of the valence offsets were within 0.38 eV, but 19 missed by over 1 eV, and the worst by 3.9 eV. Sorted afterwards, those with a face that is said to be made neutral by a partly filled plane, or with a warning of a field, did no better than predicting no change, and those with a gap of over 6 eV were about 1.2 eV off. The work and the dipole are unchecked. About a fifth of the library was added after this comparison: most of its magnets, ordered alloys and semimetals, every crystal of over 24 atoms, and those with Pr, Nd or a noble gas.", "properties": {"valence offset": {"bar": "missed, with a mean error in a change of 0.92 eV, against a bar of 0.35 and 1.76 for predicting no change", "least_change_taken_as_resolved": "0.95 eV"}, "conduction offset": {"bar": "missed, with a mean error in a change of 0.70 eV, against a bar of 0.35 and 1.42 for predicting no change", "least_change_taken_as_resolved": "0.95 eV"}}}, "known_limit": "Our DFT code often warns that a k-mesh, which is shifted off Γ, lacks the crystal's symmetry. For 107 bulk crystals with that warning, the HSE06 gaps were within 0.1 eV of VASP's. Its effect on the slabs is untested.", "warnings": ["Nothing tests how far the two crystals would react in time, or whether this interface could be grown. Other faces, endings or oxygen contents can give very different values."], "caution": "Some of these results are doubtful; see the notes after them.", "substrate": {"formula": "ZrO2", "space_group": "Fm-3m", "lattice_lengths_A": [5.081, 5.081, 5.081], "face": "(110)", "cells_in_the_ending": 1, "outer_planes_before_relaxing": "ZrO₂, ZrO₂ at 1.8 Å", "on_the_relaxed_bare_face": "each element's outermost atom lies at a depth of 0.0 Å for O and 0.3 Å for Zr", "hse06_gap_eV": 5.0, "r2scan_rvv10_gap_without_spin_orbit_coupling_eV": 3.89, "spin_orbit_coupling_included": true, "bare_ionisation_energy_eV": 6.54, "bare_electron_affinity_eV": 1.54}, "film": {"formula": "AlF3", "space_group": "R-3c", "lattice_lengths_A": [4.795, 4.795, 12.48], "face": "(01-12)", "cells_in_the_ending": 1, "outer_planes_before_relaxing": "F, F₂ at 1.4 Å, Al₂ at 1.7 Å, F₂ at 2.1 Å (the cut goes through a plane of F₂, and leaves it partly filled, with F)", "on_the_relaxed_bare_face": "each element's outermost atom lies at a depth of 0.0 Å for F and 1.6 Å for Al", "note": "The lattice lengths are the unstrained crystal's, and the bare levels the strained film's.", "hse06_gap_eV": 10.75, "r2scan_rvv10_gap_without_spin_orbit_coupling_eV": 9.22, "spin_orbit_coupling_included": false, "bare_ionisation_energy_eV": 13.59, "bare_electron_affinity_eV": 2.84}, "fit": "3 cells of AlF₃(01-12) on 4 of ZrO₂(110), with [01-1-1] along [001], in 73.0 Å² and 276 atoms; the film is strained by +1.7% and −0.1% in the plane and −0.2% along its normal", "values": {"valence_offset_eV": -7.62, "conduction_offset_eV": -1.87, "work_of_separation_J_per_m2": 0.55, "shortest_distance_across_A": 2.23, "interface_dipole_eV": -0.57, "alignment": "staggered (type II), with the lower conduction edge in AlF₃ and the higher valence edge in ZrO₂"}, "standard_errors": {}, "definitions": {"valence_offset_eV": "The film's valence edge less the substrate's.", "conduction_offset_eV": "The film's conduction edge less the substrate's.", "work_of_separation_J_per_m2": "The energy to part the interface into two relaxed slabs, with the film still strained.", "shortest_distance_across_A": "The shortest distance between an atom of the substrate and one of the film.", "interface_dipole_eV": "How far joining raises the film's levels against the substrate's, from where a common vacuum level puts them."}, "search": ["the learned potential PET-MAD, with D3's dispersion, relaxed 32 placings, and has a work of separation of 0.79 J/m² for this one", "ZrO₂ ends, before relaxing and in one cell of its face, in ZrO₂, ZrO₂ at 1.8 Å", "AlF₃ ends, before relaxing and in one cell of its face, in F, F₂ at 1.4 Å, Al₂ at 1.7 Å, F₂ at 2.1 Å (the cut goes through a plane of F₂, and leaves it partly filled, with F)"], "other_endings": [], "bonding": "shortest distance across 2.23 Å (F–Zr, the film's atom first); contacts within 1.17 times their covalent radii and 0.7 Å of both atoms' shortest: F–Zr 4.1 per nm² at 2.23–2.40 Å", "structure": {"cell_A": [[0.0, 5.081, 0.0], [-14.37, 0.0, 0.0], [0.0, 0.0, 56.0]], "symbols": "Zr O O Zr O O Zr O O Zr O O Zr O O Zr O O Zr O O Zr O O Zr O O Zr O O Zr O O Zr O O Zr O O Zr O O Zr O O Zr O O Zr O O Zr O O Zr O O Zr O O Zr O O Zr O O Zr O O Zr O O Zr O O Zr O O Zr O O Zr O O Zr O O Zr O O Zr O O Zr O O Zr O O Zr O O Zr O O Zr O O Zr O O Zr O O Zr O O Zr O O Zr O O Zr O O Zr O O Zr O O F F F Al Al F F F F F F Al Al F F F F F F Al Al F F F F F F Al Al F F F F F F Al Al F F F F F F Al Al F F F F F F Al Al F F F F F F Al Al F F F F F F Al Al F F F F F F Al Al F F F F F F Al Al F F F F F F Al Al F F F F F F Al Al F F F F F F Al Al F F F F F F Al Al F F F F F F Al Al F F F F F F Al Al F F F F F F Al Al F F F", "substrate_atoms": 132, "positions_from_the_learned_potential_A": [[-10.78, 5.08, 7.85], [-8.98, 1.23, 7.59], [-8.98, 3.86, 7.59], [-8.98, 2.54, 9.24], [-10.78, 3.8, 9.42], [-10.78, 1.27, 9.43], [-10.78, 0.0, 11.29], [-8.98, 1.27, 11.22], [-8.98, 3.82, 11.22], [-8.98, 2.54, 13.01], [-10.78, 3.81, 13.01], [-10.78, 1.27, 13.01], [-10.78, 0.0, 14.8], [-8.98, 1.27, 14.8], [-8.98, 3.81, 14.8], [-8.98, 2.54, 16.6], [-10.78, 3.81, 16.6], [-10.78, 1.27, 16.6], [-10.78, 0.0, 18.4], [-8.98, 1.27, 18.4], [-8.98, 3.81, 18.4], [-8.98, 2.54, 20.19], [-10.78, 3.81, 20.19], [-10.78, 1.27, 20.19], [-10.79, 5.04, 21.93], [-9.0, 1.02, 21.93], [-9.01, 3.57, 22.0], [-8.98, 2.66, 23.98], [-10.76, 4.03, 23.83], [-10.78, 1.49, 23.84], [-10.73, 0.16, 25.45], [-8.93, 1.29, 25.6], [-8.92, 3.9, 25.61], [-7.18, 5.08, 7.85], [-5.39, 1.23, 7.59], [-5.39, 3.86, 7.59], [-5.39, 2.54, 9.24], [-7.18, 3.8, 9.42], [-7.18, 1.27, 9.43], [-7.19, 0.0, 11.29], [-5.39, 1.27, 11.22], [-5.39, 3.82, 11.22], [-5.39, 2.54, 13.01], [-7.19, 3.81, 13.01], [-7.19, 1.27, 13.01], [-7.19, 0.0, 14.8], [-5.39, 1.27, 14.8], [-5.39, 3.81, 14.8], [-5.39, 2.54, 16.6], [-7.19, 3.81, 16.6], [-7.19, 1.27, 16.6], [-7.19, 0.0, 18.4], [-5.39, 1.27, 18.4], [-5.39, 3.81, 18.4], [-5.39, 2.54, 20.19], [-7.19, 3.81, 20.19], [-7.19, 1.27, 20.19], [-7.19, 5.07, 21.9], [-5.38, 1.03, 21.94], [-5.37, 3.58, 22.0], [-5.4, 2.65, 23.97], [-7.2, 3.99, 23.72], [-7.19, 1.47, 23.72], [-7.18, 0.12, 25.31], [-5.44, 1.28, 25.6], [-5.49, 3.88, 25.59], [-3.59, 5.08, 7.85], [-1.8, 1.23, 7.59], [-1.8, 3.86, 7.59], [-1.79, 2.54, 9.24], [-3.59, 3.8, 9.42], [-3.59, 1.27, 9.43], [-3.59, 0.0, 11.29], [-1.8, 1.27, 11.22], [-1.8, 3.82, 11.22], [-1.8, 2.54, 13.01], [-3.59, 3.81, 13.01], [-3.59, 1.27, 13.01], [-3.59, 0.0, 14.8], [-1.8, 1.27, 14.8], [-1.8, 3.81, 14.8], [-1.8, 2.54, 16.6], [-3.59, 3.81, 16.6], [-3.59, 1.27, 16.6], [-3.59, 0.0, 18.4], [-1.8, 1.27, 18.4], [-1.8, 3.81, 18.4], [-1.8, 2.54, 20.19], [-3.59, 3.81, 20.19], [-3.59, 1.27, 20.19], [-3.59, 5.05, 21.93], [-1.79, 0.99, 21.94], [-1.79, 3.54, 22.04], [-1.8, 2.68, 24.06], [-3.61, 4.02, 23.82], [-3.59, 1.5, 23.82], [-3.61, 0.16, 25.43], [-1.83, 1.27, 25.69], [-1.82, 3.9, 25.68], [-14.37, 5.08, 7.85], [-12.57, 1.23, 7.59], [-12.57, 3.86, 7.59], [-12.57, 2.54, 9.24], [-14.37, 3.8, 9.42], [-14.37, 1.27, 9.43], [-0.0, 0.0, 11.29], [-12.57, 1.27, 11.22], [-12.57, 3.82, 11.22], [-12.57, 2.54, 13.01], [0.0, 3.81, 13.01], [0.0, 1.27, 13.01], [0.0, 0.0, 14.8], [-12.57, 1.27, 14.8], [-12.57, 3.81, 14.8], [-12.57, 2.54, 16.6], [0.0, 3.81, 16.6], [0.0, 1.27, 16.6], [0.0, 0.0, 18.4], [-12.57, 1.27, 18.4], [-12.57, 3.81, 18.4], [-12.57, 2.54, 20.19], [0.0, 3.81, 20.19], [0.0, 1.27, 20.19], [-14.37, 5.04, 21.94], [-12.58, 0.99, 21.93], [-12.57, 3.54, 22.04], [-12.56, 2.68, 24.07], [-14.36, 4.04, 23.84], [-14.36, 1.52, 23.88], [-14.36, 0.17, 25.46], [-12.54, 1.28, 25.71], [-12.53, 3.91, 25.68], [-1.45, 3.75, 48.41], [-12.99, 4.75, 47.02], [-12.63, 2.15, 47.07], [-1.96, 3.63, 46.83], [-13.89, 1.08, 46.48], [-0.58, 2.48, 46.37], [-0.95, 0.05, 46.33], [-13.35, 1.02, 44.83], [-11.96, 3.55, 44.97], [-0.95, 1.97, 43.53], [-0.5, 4.53, 43.53], [-13.9, 0.92, 43.13], [-1.93, 3.46, 43.21], [-12.47, 4.95, 42.82], [-12.93, 2.41, 42.82], [-1.42, 3.37, 41.44], [-0.02, 0.83, 41.44], [-12.93, 4.31, 40.06], [-12.47, 1.77, 40.07], [-1.92, 3.26, 39.72], [-13.9, 0.72, 39.71], [-0.49, 2.21, 39.36], [-0.96, 4.75, 39.37], [-13.39, 0.63, 37.99], [-11.99, 3.17, 37.99], [-0.96, 1.57, 36.61], [-0.49, 4.11, 36.62], [-13.9, 0.52, 36.27], [-1.92, 3.06, 36.26], [-12.47, 4.55, 35.91], [-12.93, 2.01, 35.92], [-1.42, 2.97, 34.54], [-0.02, 0.43, 34.54], [-12.93, 3.93, 33.19], [-12.48, 1.37, 33.16], [-1.92, 2.87, 32.87], [-13.9, 0.33, 32.82], [-0.5, 1.81, 32.44], [-0.94, 4.34, 32.43], [-13.39, 0.24, 31.03], [-12.11, 2.81, 31.16], [-0.86, 1.26, 29.65], [-0.41, 3.68, 29.66], [-13.82, 0.14, 29.28], [-11.55, 2.69, 29.54], [-12.4, 4.12, 28.95], [-12.79, 1.62, 28.91], [-0.02, 0.05, 27.66], [-6.24, 3.75, 48.41], [-3.41, 4.75, 47.02], [-3.05, 2.15, 47.07], [-6.75, 3.63, 46.83], [-4.31, 1.08, 46.48], [-5.37, 2.48, 46.37], [-5.74, 0.05, 46.33], [-3.77, 1.02, 44.83], [-2.38, 3.55, 44.97], [-5.74, 1.97, 43.53], [-5.29, 4.53, 43.53], [-4.32, 0.92, 43.13], [-6.72, 3.46, 43.21], [-2.88, 4.95, 42.82], [-3.35, 2.41, 42.82], [-6.21, 3.37, 41.44], [-4.81, 0.83, 41.44], [-3.35, 4.31, 40.06], [-2.89, 1.77, 40.07], [-6.71, 3.26, 39.72], [-4.32, 0.72, 39.71], [-5.28, 2.21, 39.36], [-5.75, 4.75, 39.37], [-3.81, 0.63, 37.99], [-2.41, 3.17, 37.99], [-5.75, 1.57, 36.61], [-5.28, 4.11, 36.62], [-4.32, 0.52, 36.27], [-6.71, 3.06, 36.26], [-2.88, 4.55, 35.91], [-3.35, 2.01, 35.92], [-6.21, 2.97, 34.54], [-4.81, 0.43, 34.54], [-3.35, 3.94, 33.13], [-2.91, 1.38, 33.15], [-6.71, 2.88, 32.84], [-4.33, 0.34, 32.81], [-5.31, 1.82, 32.43], [-5.75, 4.35, 32.43], [-3.94, 0.29, 31.0], [-2.45, 2.74, 31.17], [-5.67, 1.34, 29.32], [-5.36, 3.83, 29.43], [-4.2, 0.19, 29.22], [-1.87, 2.71, 29.54], [-2.73, 4.18, 29.14], [-3.18, 1.71, 28.95], [-4.24, 0.02, 27.54], [-11.03, 3.75, 48.41], [-8.2, 4.75, 47.02], [-7.84, 2.15, 47.07], [-11.54, 3.63, 46.83], [-9.1, 1.08, 46.48], [-10.16, 2.48, 46.37], [-10.53, 0.05, 46.33], [-8.56, 1.02, 44.83], [-7.17, 3.55, 44.97], [-10.53, 1.97, 43.53], [-10.08, 4.53, 43.53], [-9.11, 0.92, 43.13], [-11.51, 3.46, 43.21], [-7.67, 4.95, 42.82], [-8.14, 2.41, 42.82], [-11.0, 3.37, 41.44], [-9.6, 0.83, 41.44], [-8.14, 4.31, 40.06], [-7.68, 1.77, 40.07], [-11.5, 3.26, 39.72], [-9.11, 0.72, 39.71], [-10.07, 2.21, 39.36], [-10.54, 4.75, 39.37], [-8.6, 0.63, 37.99], [-7.2, 3.17, 37.99], [-10.54, 1.57, 36.61], [-10.07, 4.11, 36.62], [-9.11, 0.52, 36.27], [-11.5, 3.06, 36.26], [-7.67, 4.55, 35.91], [-8.14, 2.01, 35.92], [-11.0, 2.97, 34.54], [-9.6, 0.43, 34.54], [-8.14, 3.93, 33.11], [-7.7, 1.39, 33.09], [-11.52, 2.87, 32.87], [-9.13, 0.33, 32.79], [-10.11, 1.81, 32.42], [-10.54, 4.34, 32.42], [-8.64, 0.21, 30.97], [-7.19, 2.78, 31.05], [-10.52, 1.28, 29.79], [-10.08, 3.67, 29.64], [-9.19, 0.15, 29.22], [-6.78, 2.73, 29.37], [-7.76, 4.11, 28.77], [-8.08, 1.6, 28.85], [-10.06, 0.15, 27.72]], "relaxed_positions_A": [[-10.78, 5.08, 7.85], [-8.98, 1.23, 7.59], [-8.98, 3.86, 7.59], [-8.98, 2.54, 9.24], [-10.78, 3.8, 9.42], [-10.78, 1.27, 9.43], [-10.78, 0.0, 11.29], [-8.98, 1.27, 11.22], [-8.98, 3.82, 11.22], [-8.98, 2.54, 13.01], [-10.78, 3.81, 13.01], [-10.78, 1.27, 13.01], [-10.78, 0.0, 14.8], [-8.98, 1.27, 14.8], [-8.98, 3.81, 14.8], [-8.98, 2.54, 16.6], [-10.78, 3.81, 16.6], [-10.78, 1.27, 16.6], [-10.78, 0.0, 18.4], [-8.98, 1.27, 18.4], [-8.98, 3.81, 18.4], [-8.98, 2.54, 20.19], [-10.78, 3.81, 20.19], [-10.78, 1.27, 20.19], [-10.79, 5.04, 21.92], [-9.0, 1.02, 21.95], [-9.01, 3.57, 22.01], [-8.99, 2.68, 23.99], [-10.76, 4.03, 23.84], [-10.78, 1.5, 23.84], [-10.74, 0.17, 25.43], [-8.93, 1.32, 25.64], [-8.92, 3.92, 25.62], [-7.18, 5.08, 7.85], [-5.39, 1.23, 7.59], [-5.39, 3.86, 7.59], [-5.39, 2.54, 9.24], [-7.18, 3.8, 9.42], [-7.18, 1.27, 9.43], [-7.19, 0.0, 11.29], [-5.39, 1.27, 11.22], [-5.39, 3.82, 11.22], [-5.39, 2.54, 13.01], [-7.19, 3.81, 13.01], [-7.19, 1.27, 13.01], [-7.19, 0.0, 14.8], [-5.39, 1.27, 14.8], [-5.39, 3.81, 14.8], [-5.39, 2.54, 16.6], [-7.19, 3.81, 16.6], [-7.19, 1.27, 16.6], [-7.19, 0.0, 18.4], [-5.39, 1.27, 18.4], [-5.39, 3.81, 18.4], [-5.39, 2.54, 20.19], [-7.19, 3.81, 20.19], [-7.19, 1.27, 20.19], [-7.19, 5.07, 21.9], [-5.38, 1.03, 21.96], [-5.37, 3.58, 22.01], [-5.4, 2.67, 23.97], [-7.2, 3.99, 23.73], [-7.2, 1.48, 23.73], [-7.19, 0.14, 25.3], [-5.44, 1.31, 25.61], [-5.49, 3.91, 25.6], [-3.59, 5.08, 7.85], [-1.8, 1.23, 7.59], [-1.8, 3.86, 7.59], [-1.79, 2.54, 9.24], [-3.59, 3.8, 9.42], [-3.59, 1.27, 9.43], [-3.59, 0.0, 11.29], [-1.8, 1.27, 11.22], [-1.8, 3.82, 11.22], [-1.8, 2.54, 13.01], [-3.59, 3.81, 13.01], [-3.59, 1.27, 13.01], [-3.59, 0.0, 14.8], [-1.8, 1.27, 14.8], [-1.8, 3.81, 14.8], [-1.8, 2.54, 16.6], [-3.59, 3.81, 16.6], [-3.59, 1.27, 16.6], [-3.59, 0.0, 18.4], [-1.8, 1.27, 18.4], [-1.8, 3.81, 18.4], [-1.8, 2.54, 20.19], [-3.59, 3.81, 20.19], [-3.59, 1.27, 20.19], [-3.58, 5.05, 21.92], [-1.78, 0.99, 21.96], [-1.79, 3.54, 22.05], [-1.8, 2.69, 24.06], [-3.61, 4.02, 23.82], [-3.58, 1.5, 23.82], [-3.61, 0.17, 25.41], [-1.83, 1.31, 25.72], [-1.82, 3.93, 25.68], [-14.37, 5.08, 7.85], [-12.57, 1.23, 7.59], [-12.57, 3.86, 7.59], [-12.57, 2.54, 9.24], [-14.37, 3.8, 9.42], [-14.37, 1.27, 9.43], [-0.0, 0.0, 11.29], [-12.57, 1.27, 11.22], [-12.57, 3.82, 11.22], [-12.57, 2.54, 13.01], [0.0, 3.81, 13.01], [0.0, 1.27, 13.01], [0.0, 0.0, 14.8], [-12.57, 1.27, 14.8], [-12.57, 3.81, 14.8], [-12.57, 2.54, 16.6], [0.0, 3.81, 16.6], [0.0, 1.27, 16.6], [0.0, 0.0, 18.4], [-12.57, 1.27, 18.4], [-12.57, 3.81, 18.4], [-12.57, 2.54, 20.19], [0.0, 3.81, 20.19], [0.0, 1.27, 20.19], [-14.37, 5.04, 21.93], [-12.58, 0.99, 21.96], [-12.57, 3.54, 22.05], [-12.56, 2.7, 24.07], [-14.36, 4.04, 23.85], [-14.36, 1.53, 23.88], [-14.36, 0.18, 25.44], [-12.54, 1.31, 25.73], [-12.53, 3.94, 25.69], [-1.44, 3.75, 48.4], [-12.98, 4.75, 47.01], [-12.62, 2.16, 47.05], [-1.94, 3.64, 46.81], [-13.88, 1.08, 46.46], [-0.57, 2.48, 46.35], [-0.94, 0.06, 46.31], [-13.34, 1.02, 44.82], [-11.95, 3.55, 44.96], [-0.93, 1.98, 43.51], [-0.48, 4.53, 43.52], [-13.89, 0.92, 43.12], [-1.91, 3.47, 43.2], [-12.45, 4.96, 42.8], [-12.92, 2.42, 42.8], [-1.41, 3.37, 41.43], [-0.01, 0.83, 41.42], [-12.92, 4.31, 40.05], [-12.46, 1.77, 40.05], [-1.91, 3.26, 39.7], [-13.88, 0.72, 39.7], [-0.48, 2.21, 39.35], [-0.95, 4.76, 39.35], [-13.38, 0.63, 37.97], [-11.98, 3.17, 37.97], [-0.95, 1.57, 36.6], [-0.48, 4.11, 36.6], [-13.88, 0.52, 36.25], [-1.91, 3.06, 36.25], [-12.45, 4.55, 35.9], [-12.92, 2.01, 35.9], [-1.41, 2.97, 34.52], [-0.01, 0.43, 34.52], [-12.91, 3.95, 33.16], [-12.46, 1.39, 33.17], [-1.9, 2.88, 32.83], [-13.87, 0.34, 32.78], [-0.48, 1.83, 32.45], [-0.91, 4.35, 32.45], [-13.37, 0.26, 31.04], [-12.09, 2.82, 31.14], [-0.82, 1.31, 29.66], [-0.4, 3.73, 29.69], [-13.82, 0.17, 29.24], [-11.53, 2.73, 29.49], [-12.4, 4.16, 28.97], [-12.77, 1.63, 28.93], [-0.04, 0.06, 27.67], [-6.23, 3.75, 48.4], [-3.4, 4.75, 47.01], [-3.04, 2.16, 47.05], [-6.73, 3.64, 46.81], [-4.3, 1.08, 46.46], [-5.36, 2.48, 46.35], [-5.73, 0.06, 46.31], [-3.76, 1.02, 44.82], [-2.37, 3.55, 44.96], [-5.72, 1.98, 43.51], [-5.27, 4.53, 43.52], [-4.31, 0.92, 43.12], [-6.7, 3.47, 43.2], [-2.87, 4.96, 42.8], [-3.34, 2.42, 42.8], [-6.2, 3.37, 41.43], [-4.8, 0.83, 41.42], [-3.34, 4.31, 40.05], [-2.88, 1.77, 40.05], [-6.7, 3.26, 39.7], [-4.3, 0.72, 39.7], [-5.27, 2.21, 39.35], [-5.74, 4.76, 39.35], [-3.8, 0.63, 37.97], [-2.4, 3.17, 37.97], [-5.74, 1.57, 36.6], [-5.27, 4.11, 36.6], [-4.3, 0.52, 36.25], [-6.7, 3.06, 36.25], [-2.87, 4.55, 35.9], [-3.34, 2.01, 35.9], [-6.2, 2.97, 34.52], [-4.8, 0.43, 34.52], [-3.33, 3.96, 33.13], [-2.9, 1.4, 33.16], [-6.7, 2.89, 32.79], [-4.32, 0.35, 32.77], [-5.29, 1.83, 32.43], [-5.73, 4.36, 32.44], [-3.92, 0.29, 31.0], [-2.4, 2.76, 31.14], [-5.64, 1.38, 29.36], [-5.37, 3.85, 29.46], [-4.2, 0.21, 29.19], [-1.85, 2.74, 29.48], [-2.73, 4.2, 29.15], [-3.16, 1.71, 28.99], [-4.27, 0.05, 27.54], [-11.02, 3.75, 48.4], [-8.19, 4.75, 47.01], [-7.83, 2.16, 47.05], [-11.52, 3.64, 46.81], [-9.09, 1.08, 46.46], [-10.15, 2.48, 46.35], [-10.52, 0.06, 46.31], [-8.55, 1.02, 44.82], [-7.16, 3.55, 44.96], [-10.51, 1.98, 43.51], [-10.06, 4.53, 43.52], [-9.1, 0.92, 43.12], [-11.49, 3.47, 43.2], [-7.66, 4.96, 42.8], [-8.13, 2.42, 42.8], [-10.99, 3.37, 41.43], [-9.59, 0.83, 41.42], [-8.13, 4.31, 40.05], [-7.67, 1.77, 40.05], [-11.49, 3.26, 39.7], [-9.09, 0.72, 39.7], [-10.06, 2.21, 39.35], [-10.53, 4.76, 39.35], [-8.59, 0.63, 37.97], [-7.19, 3.17, 37.97], [-10.53, 1.57, 36.6], [-10.06, 4.11, 36.6], [-9.09, 0.52, 36.25], [-11.49, 3.06, 36.25], [-7.66, 4.55, 35.9], [-8.13, 2.01, 35.9], [-10.99, 2.97, 34.52], [-9.59, 0.43, 34.52], [-8.12, 3.95, 33.11], [-7.69, 1.41, 33.1], [-11.5, 2.88, 32.83], [-9.1, 0.34, 32.74], [-10.08, 1.82, 32.45], [-10.52, 4.36, 32.45], [-8.63, 0.23, 30.99], [-7.17, 2.8, 31.03], [-10.48, 1.34, 29.79], [-10.09, 3.73, 29.7], [-9.19, 0.18, 29.19], [-6.76, 2.75, 29.32], [-7.76, 4.13, 28.82], [-8.07, 1.62, 28.86], [-10.08, 0.14, 27.74]], "largest_force_eV_per_A": 0.148}, "notes_on_the_results": {"warnings": ["AlF₃'s bare levels, and so the dipole, are those of its partly filled plane, and may be far from a real surface's. So may the line-up, where the crystals hardly bond."]}, "run_times": ["structure search with the learned potential PET-MAD and D3 (276 atoms): 1,343 s on 16 vCPUs (AMD EPYC).", "r²SCAN+rVV10 potentials and edges of a bulk crystal in our DFT code, 2 runs (3 to 8 atoms): 3 to 9 s each on 16 vCPUs (AMD EPYC).", "HSE06 band edges of a bulk crystal in our DFT code, 2 runs (3 to 8 atoms): 7 to 10 s each on 16 vCPUs (Intel Xeon).", "r²SCAN+rVV10 relaxation of a slab in our DFT code, 3 runs (132 to 276 atoms): 170 to 2,439 s each on 16 vCPUs (AMD EPYC).", "r²SCAN+rVV10 single point of a slab in our DFT code, 3 runs (132 to 276 atoms): 86 to 344 s each on 16 vCPUs (AMD EPYC, Intel Xeon)."]}